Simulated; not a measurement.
{"material": "Ia-3 Ho₂O₃(100) on P-1 HfZrO₄(001) [baddeleyite (001)]", "family": "junctions of semiconductors and insulators", "design": {"substrate": "HfZrO4", "film": "Ho2O3", "fit": 1}, "method": "One abrupt interface between two stoichiometric slabs in vacuum, at 0 K, with the film strained to the substrate. Indices are on the axes of each space group's standard setting. Each crystal was relaxed beforehand in r²SCAN+rVV10 in VASP. The learned potential PET-MAD ranked its faces and endings, and with D3 chose the arrangement, and but for magnetic metals and some other magnets set the film's thinning and inner displacements and each slab's far face, which DFT holds as they are. r²SCAN+rVV10 in our DFT code (PAW, 480 eV, dipole correction) relaxed up to 6 Å on each side of the interface, and the same atoms of each slab alone, for up to three pairs of endings. The values are those of the pair with the highest work of separation less the cost of its two cuts, which is the potential's less what the bare slabs gain in DFT. Band edges are those of the unstrained bulk crystals in HSE06, plus any spin–orbit shift from r²SCAN in VASP, lined up by the atoms' potentials in each slab's middle, and followed to the interface along any field there.", "check_against_measurements": {"summary": "The valence offsets were compared with published measurements on 103 pairs, whatever face was measured, and the conduction offsets on 40, many of them derived from measured gaps. They were 0.91 and 0.93 eV off (root mean square). Half of the valence offsets were within 0.38 eV, but 19 missed by over 1 eV, and the worst by 3.9 eV. Sorted afterwards, those with a face that is said to be made neutral by a partly filled plane, or with a warning of a field, did no better than predicting no change, and those with a gap of over 6 eV were about 1.2 eV off. The work and the dipole are unchecked. About a fifth of the library was added after this comparison: most of its magnets, ordered alloys and semimetals, every crystal of over 24 atoms, and those with Pr, Nd or a noble gas.", "properties": {"valence offset": {"bar": "missed, with a mean error in a change of 0.92 eV, against a bar of 0.35 and 1.76 for predicting no change", "least_change_taken_as_resolved": "0.95 eV"}, "conduction offset": {"bar": "missed, with a mean error in a change of 0.70 eV, against a bar of 0.35 and 1.42 for predicting no change", "least_change_taken_as_resolved": "0.95 eV"}}}, "known_limit": "Where our DFT code holds a lanthanide's 4f shell in the core, it uses pslibrary's PAW files with an added f projector. That projector was set by agreement with VASP, so a repeat in VASP isn't wholly independent.", "warnings": ["The 4f electrons of Ho are held in the core, as for a trivalent atom, by pslibrary's PAW files with an added f projector that was set by agreement with VASP.", "HfZrO₄ is a small ordered cell, which stands for a crystal whose mixed atoms are usually disordered. Its gap and band edges may differ from a random one's by a few tenths of an eV.", "Only those faces of Ho₂O₃ that have small cells were tried, so it may have one of lower energy.", "Nothing tests how far the two crystals would react in time, or whether this interface could be grown. Other faces, endings or oxygen contents can give very different values."], "caution": "Some of these results are doubtful; see the notes after them.", "substrate": {"formula": "HfZrO4", "space_group": "P-1", "lattice_lengths_A": [5.118, 5.194, 5.295], "face": "(001)", "cells_in_the_ending": 1, "outer_planes_before_relaxing": "O, ZrO at 0.8 Å, HfO at 1.6 Å, O₂ at 2.5 Å (the cut goes through a plane of O₂, and leaves it partly filled, with O)", "on_the_relaxed_bare_face": "each element's outermost atom lies at a depth of 0.0 Å for O, 0.9 Å for Zr and 1.2 Å for Hf", "hse06_gap_eV": 5.37, "r2scan_rvv10_gap_without_spin_orbit_coupling_eV": 4.29, "spin_orbit_coupling_included": true, "bare_ionisation_energy_eV": 8.3, "bare_electron_affinity_eV": 2.93}, "film": {"formula": "Ho2O3", "space_group": "Ia-3", "lattice_lengths_A": [10.5, 10.5, 10.5], "face": "(100)", "cells_in_the_ending": 1, "outer_planes_before_relaxing": "O₂, Ho₂ at 1.3 Å, Ho₂ at 1.6 Å, O₆ at 2.4 Å (the cut goes through a plane of O₈, and leaves it partly filled, with O₂)", "on_the_relaxed_bare_face": "each element's outermost atom lies at a depth of 0.0 Å for O and 1.1 Å for Ho", "note": "The lattice lengths are the unstrained crystal's, and the bare levels the strained film's.", "hse06_gap_eV": 5.54, "r2scan_rvv10_gap_without_spin_orbit_coupling_eV": 4.48, "spin_orbit_coupling_included": true, "bare_ionisation_energy_eV": 7.49, "bare_electron_affinity_eV": 1.95}, "fit": "1 cell of Ho₂O₃(100) on 4 of HfZrO₄(001), with [010] along [100], in 106.3 Å² and 352 atoms; the film is strained by −1.1% and −2.5% in the plane and +2.0% along its normal", "values": {"valence_offset_eV": 0.75, "conduction_offset_eV": 0.92, "work_of_separation_J_per_m2": 1.9, "shortest_distance_across_A": 1.95, "interface_dipole_eV": -0.05, "alignment": "staggered (type II), with the lower conduction edge in HfZrO₄ and the higher valence edge in Ho₂O₃"}, "standard_errors": {"work_of_separation_J_per_m2": 0.03, "valence_offset_eV": 0.01, "conduction_offset_eV": 0.01, "interface_dipole_eV": 0.02}, "definitions": {"valence_offset_eV": "The film's valence edge less the substrate's.", "conduction_offset_eV": "The film's conduction edge less the substrate's.", "work_of_separation_J_per_m2": "The energy to part the interface into two relaxed slabs, with the film still strained.", "shortest_distance_across_A": "The shortest distance between an atom of the substrate and one of the film.", "interface_dipole_eV": "How far joining raises the film's levels against the substrate's, from where a common vacuum level puts them.", "standard_errors": "Rough allowances for tied endings, a field in a slab, charge in r²SCAN's bands or a semimetal's gap on the k-mesh. They aren't statistical, and leave out the method's own error."}, "search": ["the learned potential PET-MAD, with D3's dispersion, relaxed 64 placings of 4 pairs of endings, and has a work of separation of 1.90 J/m² for this one", "HfZrO₄ ends, before relaxing and in one cell of its face, in O, ZrO at 0.8 Å, HfO at 1.6 Å, O₂ at 2.5 Å (the cut goes through a plane of O₂, and leaves it partly filled, with O)", "Ho₂O₃ ends, before relaxing and in one cell of its face, in O₂, Ho₂ at 1.3 Å, Ho₂ at 1.6 Å, O₆ at 2.4 Å (the cut goes through a plane of O₈, and leaves it partly filled, with O₂)", "HfZrO₄'s indices are on its ordered cell's axes, and its (001) is the (001) face of its parent baddeleyite", "the potential has no spin, and was given Y in place of Ho"], "other_endings": ["in the same DFT with HfZrO₄ ending in O, HfO at 0.8 Å, ZrO at 1.5 Å, O₂ at 2.5 Å (the cut goes through a plane of O₂, and leaves it partly filled, with O), which ranks 0.00 J/m² behind: valence offset +0.78 eV, conduction offset +0.95 eV, dipole −0.09 eV and work of separation 1.95 J/m², with a bare ionisation energy of 8.36 eV for HfZrO₄ and O–Hf nearest across (its joined cell's furthest atom, of O, moved 2.07 Å; less sure, for a rearranged joined cell)", "in the same DFT with Ho₂O₃ ending in O, Ho₂ at 1.3 Å, Ho₂ at 1.6 Å, O₇ at 2.5 Å (the cut goes through a plane of O₈, and leaves it partly filled, with O), which ranks 0.62 J/m² behind: valence offset +2.97 eV, conduction offset +3.14 eV, dipole +0.05 eV and work of separation 1.43 J/m², with a bare ionisation energy of 5.37 eV for Ho₂O₃ and O–Zr nearest across (its joined cell's furthest atom, of O, moved 1.86 Å; less sure, for states deep in a bare slab's gap, a rearranged joined cell and a rearranged bare slab)", "another pair of endings ties with the first, in this ranking or in the potential's alone, so its values could have come first"], "bonding": "shortest distance across 1.95 Å (O–Zr, the film's atom first); contacts within 1.17 times their covalent radii and 0.7 Å of both atoms' shortest: O–Zr 1.9 per nm² at 1.95–2.10 Å, O–Hf 0.9 per nm² at 2.07 Å, Ho–O 6.6 per nm² at 2.19–2.99 Å", "structure": {"cell_A": [[10.236, 0.0, 0.0], [0.025, 10.387, 0.0], [0.0, 0.0, 60.48]], "symbols": "O O Zr Hf O O O O Hf Zr O O O O Zr Hf O O O O Hf Zr O O O O Zr Hf O O O O Hf Zr O O O O Zr Hf O O O O Hf Zr O O O O Zr Hf O O O O Hf Zr O O O O Zr Hf O O O O Hf Zr O O O O Zr Hf O O O O Hf Zr O O O O Zr Hf O O O O Hf Zr O O O O Zr Hf O O O O Hf Zr O O O O Zr Hf O O O O Hf Zr O O O O Zr Hf O O O O Hf Zr O O O O Zr Hf O O O O Hf Zr O O O O Zr Hf O O O O Hf Zr O O O O Zr Hf O O O O Hf Zr O O O O Zr Hf O O O O Hf Zr O O O O Zr Hf O O O O Hf Zr O O O O Ho Ho Ho Ho O O O O O O O O O O Ho Ho Ho Ho Ho Ho Ho Ho O O O O O O O O O O O O Ho Ho Ho Ho Ho Ho Ho Ho O O O O O O O O O O O O Ho Ho Ho Ho Ho Ho Ho Ho O O O O O O O O O O O O Ho Ho Ho Ho Ho Ho Ho Ho O O O O O O O O O O O O Ho Ho Ho Ho Ho Ho Ho Ho O O O O O O O O O O O O Ho Ho Ho Ho Ho Ho Ho Ho O O O O O O O O O O O O Ho Ho Ho Ho Ho Ho Ho Ho O O O O O O O O O O Ho Ho Ho Ho O O", "substrate_atoms": 192, "positions_from_the_learned_potential_A": [[2.81, 3.72, 7.92], [5.11, 1.07, 8.26], [1.57, 5.01, 8.82], [3.94, 2.48, 9.1], [0.36, 3.68, 9.58], [2.36, 1.36, 9.99], [2.75, 4.0, 10.49], [4.69, 1.72, 11.03], [1.27, 2.86, 11.4], [3.51, 0.26, 11.78], [0.07, 4.31, 12.15], [1.92, 1.36, 12.74], [2.39, 3.86, 13.05], [4.22, 0.89, 13.74], [0.84, 5.0, 14.01], [3.05, 2.41, 14.44], [4.78, 3.48, 14.72], [1.48, 1.3, 15.42], [1.98, 3.94, 15.64], [3.81, 1.76, 16.34], [0.41, 2.83, 16.62], [2.62, 0.24, 17.05], [4.36, 4.34, 17.32], [1.04, 1.37, 18.04], [1.56, 3.86, 18.25], [3.35, 0.88, 18.96], [5.09, 4.99, 19.24], [2.19, 2.4, 19.67], [3.91, 3.47, 19.94], [0.62, 1.28, 20.65], [1.12, 3.93, 20.86], [2.94, 1.75, 21.57], [4.67, 2.82, 21.84], [1.76, 0.23, 22.27], [3.5, 4.33, 22.55], [0.21, 1.36, 23.25], [0.71, 3.88, 23.54], [2.53, 0.97, 24.19], [4.23, 4.98, 24.47], [1.35, 2.45, 24.92], [3.0, 3.6, 25.37], [4.96, 1.23, 25.8], [0.19, 4.01, 26.27], [2.18, 1.73, 26.86], [4.02, 2.64, 27.07], [0.9, 0.33, 27.43], [4.6, 4.03, 28.32], [4.71, 1.3, 28.42], [2.82, 8.91, 7.92], [5.12, 6.27, 8.26], [1.58, 10.2, 8.82], [3.95, 7.67, 9.1], [0.37, 8.87, 9.58], [2.37, 6.55, 9.99], [2.76, 9.19, 10.49], [4.7, 6.92, 11.03], [1.28, 8.05, 11.4], [3.52, 5.45, 11.78], [0.08, 9.5, 12.15], [1.93, 6.55, 12.74], [2.41, 9.05, 13.05], [4.23, 6.09, 13.74], [0.85, 10.19, 14.01], [3.06, 7.6, 14.44], [4.79, 8.67, 14.72], [1.5, 6.49, 15.42], [1.99, 9.14, 15.64], [3.82, 6.95, 16.34], [0.43, 8.02, 16.62], [2.64, 5.43, 17.05], [4.38, 9.54, 17.32], [1.06, 6.56, 18.04], [1.57, 9.05, 18.25], [3.37, 6.08, 18.96], [5.11, 10.18, 19.24], [2.2, 7.59, 19.67], [3.93, 8.66, 19.94], [0.63, 6.48, 20.65], [1.13, 9.13, 20.86], [2.96, 6.94, 21.57], [4.68, 8.01, 21.84], [1.77, 5.42, 22.27], [3.51, 9.53, 22.55], [0.21, 6.55, 23.24], [0.72, 9.05, 23.55], [2.53, 6.14, 24.18], [4.22, 10.15, 24.47], [1.36, 7.59, 24.94], [2.99, 8.77, 25.36], [4.86, 6.44, 25.85], [0.15, 9.17, 26.26], [2.18, 6.85, 26.9], [3.88, 8.01, 27.24], [0.75, 5.64, 27.58], [2.36, 9.49, 28.09], [4.9, 6.61, 28.48], [7.93, 3.72, 7.92], [10.22, 1.07, 8.26], [6.69, 5.01, 8.82], [9.06, 2.48, 9.1], [5.48, 3.68, 9.58], [7.48, 1.36, 9.99], [7.87, 4.0, 10.49], [9.81, 1.72, 11.03], [6.38, 2.86, 11.4], [8.62, 0.26, 11.78], [5.19, 4.31, 12.15], [7.04, 1.36, 12.74], [7.51, 3.86, 13.05], [9.33, 0.89, 13.74], [5.96, 5.0, 14.01], [8.17, 2.41, 14.44], [9.89, 3.48, 14.72], [6.6, 1.3, 15.42], [7.1, 3.94, 15.64], [8.92, 1.76, 16.34], [5.53, 2.83, 16.62], [7.74, 0.24, 17.05], [9.48, 4.34, 17.32], [6.16, 1.37, 18.04], [6.67, 3.86, 18.25], [8.47, 0.88, 18.96], [10.21, 4.99, 19.24], [7.3, 2.4, 19.67], [9.03, 3.47, 19.94], [5.74, 1.28, 20.65], [6.23, 3.93, 20.86], [8.06, 1.75, 21.57], [9.79, 2.82, 21.84], [6.88, 0.23, 22.27], [8.62, 4.33, 22.55], [5.32, 1.34, 23.24], [5.81, 3.84, 23.45], [7.66, 0.89, 24.14], [9.35, 5.01, 24.49], [6.48, 2.37, 24.82], [8.19, 3.45, 25.16], [10.06, 1.32, 25.81], [5.47, 3.85, 25.97], [7.28, 1.6, 26.78], [8.84, 2.81, 27.09], [6.06, 0.08, 27.48], [7.79, 4.26, 27.92], [10.06, 1.75, 28.46], [7.94, 8.91, 7.92], [10.24, 6.27, 8.26], [6.7, 10.2, 8.82], [9.07, 7.67, 9.1], [5.49, 8.87, 9.58], [7.49, 6.55, 9.99], [7.88, 9.19, 10.49], [9.82, 6.92, 11.03], [6.4, 8.05, 11.4], [8.64, 5.45, 11.78], [5.2, 9.5, 12.15], [7.05, 6.55, 12.74], [7.52, 9.05, 13.05], [9.35, 6.09, 13.74], [5.97, 10.19, 14.01], [8.18, 7.6, 14.44], [9.91, 8.67, 14.72], [6.61, 6.49, 15.42], [7.11, 9.14, 15.64], [8.94, 6.95, 16.34], [5.55, 8.02, 16.62], [7.75, 5.43, 17.05], [9.49, 9.54, 17.32], [6.18, 6.56, 18.04], [6.69, 9.05, 18.25], [8.48, 6.08, 18.96], [10.22, 10.18, 19.24], [7.32, 7.59, 19.67], [9.04, 8.66, 19.94], [5.75, 6.48, 20.65], [6.25, 9.13, 20.86], [8.07, 6.94, 21.57], [9.8, 8.01, 21.84], [6.89, 5.42, 22.27], [8.63, 9.53, 22.55], [5.31, 6.54, 23.25], [5.8, 9.04, 23.49], [7.63, 6.07, 24.17], [9.36, 10.17, 24.48], [6.42, 7.55, 24.89], [8.08, 8.73, 25.21], [9.99, 6.56, 25.79], [5.37, 9.07, 26.1], [7.22, 6.82, 26.75], [8.77, 8.01, 27.12], [6.05, 5.23, 27.42], [7.68, 9.34, 28.11], [9.78, 6.92, 28.46], [7.43, 2.11, 52.56], [9.76, 7.3, 52.56], [8.39, 6.26, 51.4], [8.8, 1.06, 51.4], [0.86, 8.08, 51.11], [6.1, 2.89, 51.12], [9.55, 9.62, 50.35], [4.57, 1.54, 50.23], [7.65, 4.43, 50.35], [2.38, 6.73, 50.22], [7.01, 7.33, 50.14], [10.18, 2.13, 50.14], [4.84, 4.33, 49.83], [2.13, 9.52, 49.84], [7.36, 1.57, 49.8], [9.82, 6.76, 49.8], [8.66, 3.11, 48.78], [3.58, 2.91, 48.84], [3.37, 8.09, 48.84], [8.54, 8.3, 48.78], [1.22, 5.69, 48.74], [5.73, 0.5, 48.75], [0.66, 0.41, 48.84], [6.28, 5.61, 48.84], [2.17, 1.52, 47.67], [4.78, 6.72, 47.66], [9.94, 4.54, 47.65], [7.26, 9.73, 47.64], [2.0, 7.18, 47.37], [10.08, 9.25, 47.38], [7.11, 4.06, 47.38], [4.95, 1.98, 47.38], [7.6, 6.91, 47.28], [2.5, 4.35, 47.44], [9.58, 1.71, 47.28], [4.46, 9.54, 47.45], [6.03, 8.21, 46.43], [0.93, 3.02, 46.43], [3.46, 0.71, 46.09], [8.62, 0.12, 46.08], [8.56, 5.31, 46.08], [3.48, 5.91, 46.09], [6.03, 3.01, 45.72], [0.92, 8.21, 45.72], [4.45, 4.35, 44.88], [9.58, 6.87, 44.88], [2.51, 9.55, 44.88], [7.61, 1.68, 44.88], [10.05, 4.04, 44.77], [2.01, 2.0, 44.77], [4.95, 7.19, 44.77], [7.14, 9.23, 44.77], [9.93, 9.69, 44.45], [7.27, 4.49, 44.46], [2.15, 6.73, 44.45], [4.79, 1.54, 44.46], [3.48, 8.21, 43.39], [8.6, 8.21, 43.38], [8.59, 3.02, 43.39], [3.47, 3.01, 43.38], [6.36, 0.43, 43.38], [0.59, 5.61, 43.38], [5.7, 5.61, 43.38], [1.24, 0.43, 43.39], [7.27, 6.73, 42.32], [9.91, 1.54, 42.31], [4.81, 9.69, 42.32], [2.15, 4.49, 42.31], [7.12, 2.0, 42.0], [4.94, 4.04, 42.0], [2.02, 9.23, 42.0], [10.07, 7.19, 42.0], [2.49, 1.68, 41.89], [7.62, 9.55, 41.89], [4.46, 6.87, 41.89], [9.57, 4.35, 41.89], [0.91, 3.02, 41.05], [6.04, 8.21, 41.05], [8.59, 5.94, 40.71], [3.48, 5.28, 40.71], [3.46, 0.09, 40.71], [8.58, 0.75, 40.71], [0.92, 8.21, 40.37], [6.03, 3.02, 40.36], [9.58, 9.55, 39.52], [4.45, 1.68, 39.53], [7.61, 4.35, 39.53], [2.5, 6.87, 39.52], [4.95, 9.23, 39.42], [7.14, 7.19, 39.42], [10.05, 1.99, 39.42], [2.01, 4.04, 39.42], [4.8, 4.5, 39.1], [2.16, 9.69, 39.11], [7.26, 1.54, 39.1], [9.92, 6.73, 39.11], [8.59, 3.02, 38.03], [3.47, 3.02, 38.03], [3.48, 8.21, 38.03], [8.6, 8.21, 38.03], [1.25, 5.62, 38.03], [5.69, 0.41, 38.03], [0.57, 0.41, 38.03], [6.37, 5.62, 38.03], [2.14, 1.53, 36.96], [4.81, 6.73, 36.96], [9.92, 4.5, 36.96], [7.28, 9.69, 36.96], [2.02, 7.19, 36.64], [10.07, 9.23, 36.64], [7.12, 4.04, 36.64], [4.93, 1.99, 36.64], [7.62, 6.87, 36.54], [2.49, 4.35, 36.53], [9.57, 1.68, 36.53], [4.47, 9.55, 36.54], [6.02, 8.2, 35.67], [0.94, 3.0, 35.66], [3.45, 0.73, 35.31], [8.59, 0.12, 35.31], [8.6, 5.32, 35.33], [3.49, 5.92, 35.31], [6.03, 3.0, 34.98], [0.92, 8.2, 34.97], [4.45, 4.3, 34.16], [9.59, 6.87, 33.98], [2.5, 9.52, 34.16], [7.6, 1.67, 33.97], [10.08, 4.05, 34.04], [2.01, 1.98, 34.03], [4.94, 7.18, 34.07], [7.14, 9.22, 34.03], [9.93, 9.69, 33.75], [7.28, 4.5, 33.8], [2.14, 6.7, 33.72], [4.81, 1.46, 33.71], [3.44, 8.18, 32.6], [8.53, 8.3, 32.57], [8.66, 3.14, 32.61], [3.53, 2.96, 32.57], [6.35, 0.3, 32.62], [0.62, 5.51, 32.61], [5.77, 5.62, 32.62], [1.19, 0.42, 32.57], [7.27, 6.85, 31.62], [9.93, 1.69, 31.69], [4.83, 9.6, 31.47], [2.2, 4.42, 31.57], [5.02, 3.99, 31.34], [2.01, 9.2, 31.27], [2.49, 1.66, 30.97], [7.54, 9.59, 31.18], [4.44, 6.82, 31.18], [9.64, 4.43, 31.19], [0.79, 3.01, 30.28], [6.13, 8.13, 30.26], [3.7, 5.13, 30.0], [3.41, 10.32, 29.94], [4.91, 9.14, 28.64], [1.75, 4.53, 28.83]], "relaxed_positions_A": [[2.81, 3.72, 7.92], [5.11, 1.07, 8.26], [1.57, 5.01, 8.82], [3.94, 2.48, 9.1], [0.36, 3.68, 9.58], [2.36, 1.36, 9.99], [2.75, 4.0, 10.49], [4.69, 1.72, 11.03], [1.27, 2.86, 11.4], [3.51, 0.26, 11.78], [0.07, 4.31, 12.15], [1.92, 1.36, 12.74], [2.39, 3.86, 13.05], [4.22, 0.89, 13.74], [0.84, 5.0, 14.01], [3.05, 2.41, 14.44], [4.78, 3.48, 14.72], [1.48, 1.3, 15.42], [1.98, 3.94, 15.64], [3.81, 1.76, 16.34], [0.41, 2.83, 16.62], [2.62, 0.24, 17.05], [4.36, 4.34, 17.32], [1.04, 1.37, 18.04], [1.56, 3.86, 18.25], [3.35, 0.88, 18.96], [5.09, 4.99, 19.24], [2.19, 2.4, 19.67], [3.91, 3.47, 19.94], [0.62, 1.28, 20.65], [1.12, 3.93, 20.86], [2.94, 1.75, 21.57], [4.67, 2.82, 21.84], [1.76, 0.23, 22.27], [3.5, 4.33, 22.55], [0.21, 1.36, 23.24], [0.71, 3.87, 23.53], [2.53, 0.96, 24.19], [4.23, 4.98, 24.47], [1.35, 2.45, 24.93], [3.01, 3.6, 25.35], [4.96, 1.23, 25.81], [0.2, 4.0, 26.25], [2.18, 1.74, 26.86], [4.02, 2.64, 27.07], [0.89, 0.35, 27.45], [4.57, 4.06, 28.31], [4.73, 1.32, 28.42], [2.82, 8.91, 7.92], [5.12, 6.27, 8.26], [1.58, 10.2, 8.82], [3.95, 7.67, 9.1], [0.37, 8.87, 9.58], [2.37, 6.55, 9.99], [2.76, 9.19, 10.49], [4.7, 6.92, 11.03], [1.28, 8.05, 11.4], [3.52, 5.45, 11.78], [0.08, 9.5, 12.15], [1.93, 6.55, 12.74], [2.41, 9.05, 13.05], [4.23, 6.09, 13.74], [0.85, 10.19, 14.01], [3.06, 7.6, 14.44], [4.79, 8.67, 14.72], [1.5, 6.49, 15.42], [1.99, 9.14, 15.64], [3.82, 6.95, 16.34], [0.43, 8.02, 16.62], [2.64, 5.43, 17.05], [4.38, 9.54, 17.32], [1.06, 6.56, 18.04], [1.57, 9.05, 18.25], [3.37, 6.08, 18.96], [5.11, 10.18, 19.24], [2.2, 7.59, 19.67], [3.93, 8.66, 19.94], [0.63, 6.48, 20.65], [1.13, 9.13, 20.86], [2.96, 6.94, 21.57], [4.68, 8.01, 21.84], [1.77, 5.42, 22.27], [3.51, 9.53, 22.55], [0.21, 6.55, 23.24], [0.72, 9.05, 23.54], [2.53, 6.14, 24.18], [4.23, 10.15, 24.47], [1.37, 7.59, 24.95], [3.0, 8.77, 25.35], [4.86, 6.44, 25.85], [0.16, 9.18, 26.25], [2.18, 6.86, 26.89], [3.88, 8.02, 27.24], [0.75, 5.64, 27.56], [2.37, 9.51, 28.08], [4.89, 6.62, 28.47], [7.93, 3.72, 7.92], [10.22, 1.07, 8.26], [6.69, 5.01, 8.82], [9.06, 2.48, 9.1], [5.48, 3.68, 9.58], [7.48, 1.36, 9.99], [7.87, 4.0, 10.49], [9.81, 1.72, 11.03], [6.38, 2.86, 11.4], [8.62, 0.26, 11.78], [5.19, 4.31, 12.15], [7.04, 1.36, 12.74], [7.51, 3.86, 13.05], [9.33, 0.89, 13.74], [5.96, 5.0, 14.01], [8.17, 2.41, 14.44], [9.89, 3.48, 14.72], [6.6, 1.3, 15.42], [7.1, 3.94, 15.64], [8.92, 1.76, 16.34], [5.53, 2.83, 16.62], [7.74, 0.24, 17.05], [9.48, 4.34, 17.32], [6.16, 1.37, 18.04], [6.67, 3.86, 18.25], [8.47, 0.88, 18.96], [10.21, 4.99, 19.24], [7.3, 2.4, 19.67], [9.03, 3.47, 19.94], [5.74, 1.28, 20.65], [6.23, 3.93, 20.86], [8.06, 1.75, 21.57], [9.79, 2.82, 21.84], [6.88, 0.23, 22.27], [8.62, 4.33, 22.55], [5.32, 1.35, 23.24], [5.81, 3.84, 23.45], [7.66, 0.88, 24.14], [9.35, 5.01, 24.48], [6.49, 2.37, 24.83], [8.2, 3.45, 25.15], [10.06, 1.31, 25.81], [5.48, 3.85, 25.98], [7.29, 1.6, 26.77], [8.84, 2.82, 27.09], [6.06, 0.08, 27.48], [7.79, 4.27, 27.9], [10.07, 1.8, 28.45], [7.94, 8.91, 7.92], [10.24, 6.27, 8.26], [6.7, 10.2, 8.82], [9.07, 7.67, 9.1], [5.49, 8.87, 9.58], [7.49, 6.55, 9.99], [7.88, 9.19, 10.49], [9.82, 6.92, 11.03], [6.4, 8.05, 11.4], [8.64, 5.45, 11.78], [5.2, 9.5, 12.15], [7.05, 6.55, 12.74], [7.52, 9.05, 13.05], [9.35, 6.09, 13.74], [5.97, 10.19, 14.01], [8.18, 7.6, 14.44], [9.91, 8.67, 14.72], [6.61, 6.49, 15.42], [7.11, 9.14, 15.64], [8.94, 6.95, 16.34], [5.55, 8.02, 16.62], [7.75, 5.43, 17.05], [9.49, 9.54, 17.32], [6.18, 6.56, 18.04], [6.69, 9.05, 18.25], [8.48, 6.08, 18.96], [10.22, 10.18, 19.24], [7.32, 7.59, 19.67], [9.04, 8.66, 19.94], [5.75, 6.48, 20.65], [6.25, 9.13, 20.86], [8.07, 6.94, 21.57], [9.8, 8.01, 21.84], [6.89, 5.42, 22.27], [8.63, 9.53, 22.55], [5.31, 6.54, 23.25], [5.8, 9.04, 23.49], [7.63, 6.07, 24.17], [9.36, 10.17, 24.48], [6.43, 7.55, 24.89], [8.09, 8.73, 25.18], [9.99, 6.56, 25.78], [5.37, 9.07, 26.09], [7.22, 6.83, 26.75], [8.78, 8.02, 27.11], [6.04, 5.25, 27.44], [7.7, 9.36, 28.08], [9.8, 6.95, 28.44], [7.42, 2.11, 52.44], [9.75, 7.3, 52.43], [8.38, 6.25, 51.27], [8.79, 1.06, 51.27], [0.85, 8.07, 50.99], [6.09, 2.89, 50.99], [9.54, 9.61, 50.22], [4.56, 1.54, 50.1], [7.64, 4.42, 50.23], [2.37, 6.73, 50.1], [7.0, 7.33, 50.01], [10.17, 2.13, 50.01], [4.83, 4.32, 49.71], [2.12, 9.51, 49.71], [7.35, 1.56, 49.68], [9.82, 6.75, 49.68], [8.65, 3.1, 48.66], [3.57, 2.9, 48.72], [3.36, 8.09, 48.72], [8.53, 8.3, 48.66], [1.21, 5.69, 48.62], [5.72, 0.49, 48.62], [0.65, 0.4, 48.72], [6.28, 5.6, 48.72], [2.16, 1.52, 47.54], [4.77, 6.71, 47.54], [9.93, 4.54, 47.52], [7.25, 9.73, 47.52], [1.99, 7.18, 47.25], [10.07, 9.25, 47.26], [7.1, 4.05, 47.26], [4.94, 1.98, 47.25], [7.59, 6.9, 47.15], [2.49, 4.34, 47.32], [9.57, 1.71, 47.15], [4.45, 9.54, 47.33], [6.02, 8.21, 46.31], [0.92, 3.01, 46.31], [3.45, 0.71, 45.97], [8.61, 0.11, 45.96], [8.55, 5.31, 45.96], [3.47, 5.9, 45.97], [6.02, 3.01, 45.6], [0.91, 8.21, 45.59], [4.44, 4.35, 44.75], [9.57, 6.87, 44.76], [2.5, 9.54, 44.76], [7.6, 1.67, 44.75], [10.04, 4.03, 44.65], [2.0, 1.99, 44.65], [4.94, 7.18, 44.65], [7.13, 9.23, 44.65], [9.92, 9.69, 44.33], [7.26, 4.49, 44.34], [2.15, 6.72, 44.33], [4.78, 1.53, 44.34], [3.47, 8.21, 43.26], [8.59, 8.21, 43.26], [8.58, 3.01, 43.26], [3.46, 3.01, 43.26], [6.35, 0.42, 43.26], [0.58, 5.6, 43.26], [5.69, 5.6, 43.26], [1.23, 0.42, 43.26], [7.26, 6.72, 42.19], [9.9, 1.53, 42.19], [4.8, 9.69, 42.19], [2.14, 4.49, 42.19], [7.11, 1.99, 41.87], [4.93, 4.03, 41.87], [2.01, 9.23, 41.87], [10.06, 7.18, 41.87], [2.48, 1.67, 41.77], [7.61, 9.54, 41.76], [4.45, 6.87, 41.76], [9.56, 4.35, 41.77], [0.9, 3.01, 40.92], [6.03, 8.21, 40.93], [8.58, 5.94, 40.58], [3.47, 5.28, 40.58], [3.46, 0.09, 40.59], [8.57, 0.74, 40.58], [0.92, 8.2, 40.25], [6.02, 3.01, 40.24], [9.57, 9.54, 39.4], [4.44, 1.68, 39.4], [7.6, 4.35, 39.4], [2.49, 6.87, 39.4], [4.94, 9.23, 39.3], [7.13, 7.19, 39.3], [10.04, 1.99, 39.29], [2.0, 4.03, 39.3], [4.79, 4.49, 38.98], [2.15, 9.68, 38.98], [7.25, 1.53, 38.98], [9.92, 6.73, 38.98], [8.58, 3.01, 37.91], [3.46, 3.01, 37.91], [3.47, 8.21, 37.91], [8.59, 8.2, 37.91], [1.24, 5.62, 37.91], [5.68, 0.41, 37.91], [0.56, 0.41, 37.91], [6.36, 5.61, 37.91], [2.13, 1.53, 36.84], [4.8, 6.73, 36.83], [9.91, 4.49, 36.84], [7.27, 9.68, 36.83], [2.01, 7.19, 36.52], [10.06, 9.22, 36.52], [7.11, 4.04, 36.52], [4.93, 1.99, 36.52], [7.61, 6.87, 36.41], [2.48, 4.35, 36.41], [9.56, 1.67, 36.41], [4.46, 9.54, 36.41], [6.01, 8.19, 35.59], [0.93, 2.99, 35.59], [3.44, 0.73, 35.22], [8.58, 0.11, 35.23], [8.59, 5.31, 35.24], [3.48, 5.93, 35.23], [6.03, 2.99, 34.88], [0.9, 8.2, 34.87], [4.45, 4.3, 34.09], [9.58, 6.85, 33.91], [2.47, 9.53, 34.09], [7.58, 1.65, 33.9], [10.07, 4.04, 33.96], [2.0, 1.98, 33.94], [4.93, 7.18, 33.98], [7.12, 9.21, 33.95], [9.9, 9.68, 33.65], [7.27, 4.49, 33.71], [2.14, 6.7, 33.64], [4.8, 1.46, 33.63], [3.43, 8.18, 32.57], [8.5, 8.29, 32.53], [8.67, 3.14, 32.57], [3.52, 2.95, 32.53], [6.35, 0.29, 32.57], [0.62, 5.49, 32.59], [5.74, 5.61, 32.58], [1.18, 0.42, 32.53], [7.22, 6.84, 31.59], [9.95, 1.71, 31.65], [4.82, 9.58, 31.45], [2.18, 4.41, 31.54], [4.99, 4.01, 31.28], [2.02, 9.23, 31.23], [2.5, 1.66, 30.93], [7.51, 9.58, 31.13], [4.41, 6.82, 31.15], [9.64, 4.43, 31.15], [0.8, 3.02, 30.28], [6.08, 8.13, 30.26], [3.68, 5.13, 30.0], [3.41, 10.32, 29.94], [4.91, 9.16, 28.63], [1.74, 4.53, 28.81]], "largest_force_eV_per_A": 0.023}, "notes_on_the_results": {"warnings": ["HfZrO₄'s bare levels, and so the dipole, are those of its partly filled plane, and may be far from a real surface's. So may the line-up, where the crystals hardly bond.", "Ho₂O₃'s bare levels, and so the dipole, are those of its partly filled plane, and may be far from a real surface's. So may the line-up, where the crystals hardly bond.", "The joined cell has rearranged, moving an atom of O in HfZrO₄ by 2.0 Å, and another search could end elsewhere."]}, "run_times": ["structure search with the learned potential PET-MAD and D3 (352 atoms): 1,455 s on 16 vCPUs (Intel Xeon).", "r²SCAN+rVV10 potentials and edges of a bulk crystal in our DFT code, 2 runs (12 to 40 atoms): 6 to 13 s each on 16 vCPUs (AMD EPYC, Intel Xeon).", "HSE06 band edges of a bulk crystal in our DFT code (12 atoms): 9 s on 16 vCPUs (AMD EPYC).", "HSE06 band edges of a bulk crystal in our DFT code (40 atoms): 229 s on 60 vCPUs (Intel Xeon).", "r²SCAN+rVV10 relaxation of a slab in our DFT code, 7 runs (160 to 352 atoms): 118 to 4,424 s each on 16 vCPUs (Intel Xeon).", "r²SCAN+rVV10 single point of a slab in our DFT code, 7 runs (160 to 352 atoms): 81 to 912 s each on 16 vCPUs (Intel Xeon)."]}